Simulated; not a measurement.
{"material": "Pnma Ca₂GeO₄(010) on P2₁/m ZrS₃(001)", "family": "junctions of semiconductors and insulators", "design": {"substrate": "ZrS3", "film": "Ca2GeO4", "fit": 1}, "method": "One abrupt interface between two stoichiometric slabs in vacuum, at 0 K, with the film strained to the substrate. Indices are on the axes of each space group's standard setting. Each crystal was relaxed beforehand in r²SCAN+rVV10 in VASP. The learned potential PET-MAD ranked its faces and endings, and with D3 chose the arrangement, and but for magnetic metals and some other magnets set the film's thinning and inner displacements and each slab's far face, which DFT holds as they are. r²SCAN+rVV10 in our DFT code (PAW, 480 eV, dipole correction) relaxed up to 6 Å on each side of the interface, and the same atoms of each slab alone, for up to three pairs of endings. The values are those of the pair with the highest work of separation less the cost of its two cuts, which is the potential's less what the bare slabs gain in DFT. Band edges are those of the unstrained bulk crystals in HSE06, plus any spin–orbit shift from r²SCAN in VASP, lined up by the atoms' potentials in each slab's middle, and followed to the interface along any field there.", "check_against_measurements": {"summary": "The valence offsets were compared with published measurements on 103 pairs, whatever face was measured, and the conduction offsets on 40, many of them derived from measured gaps. They were 0.91 and 0.93 eV off (root mean square). Half of the valence offsets were within 0.38 eV, but 19 missed by over 1 eV, and the worst by 3.9 eV. Sorted afterwards, those with a face that is said to be made neutral by a partly filled plane, or with a warning of a field, did no better than predicting no change, and those with a gap of over 6 eV were about 1.2 eV off. The work and the dipole are unchecked. About a fifth of the library was added after this comparison: most of its magnets, ordered alloys and semimetals, every crystal of over 24 atoms, and those with Pr, Nd or a noble gas.", "properties": {"valence offset": {"bar": "missed, with a mean error in a change of 0.92 eV, against a bar of 0.35 and 1.76 for predicting no change", "least_change_taken_as_resolved": "0.95 eV"}, "conduction offset": {"bar": "missed, with a mean error in a change of 0.70 eV, against a bar of 0.35 and 1.42 for predicting no change", "least_change_taken_as_resolved": "0.95 eV"}}}, "warnings": ["Only those faces of Ca₂GeO₄ that have small cells were tried, so it may have one of lower energy.", "Nothing tests how far the two crystals would react in time, or whether this interface could be grown. Other faces, endings or oxygen contents can give very different values."], "caution": "Some of these results are doubtful; see the notes after them.", "substrate": {"formula": "ZrS3", "space_group": "P2_1/m", "lattice_lengths_A": [5.143, 3.637, 9.022], "face": "(001)", "cells_in_the_ending": 1, "outer_planes_before_relaxing": "S₂, Zr at 1.6 Å, S at 2.5 Å", "on_the_relaxed_bare_face": "each element's outermost atom lies at a depth of 0.0 Å for S and 1.6 Å for Zr", "hse06_gap_eV": 1.97, "r2scan_rvv10_gap_without_spin_orbit_coupling_eV": 1.43, "spin_orbit_coupling_included": true, "bare_ionisation_energy_eV": 6.61, "bare_electron_affinity_eV": 4.64}, "film": {"formula": "Ca2GeO4", "space_group": "Pnma", "lattice_lengths_A": [11.354, 6.769, 5.237], "face": "(010)", "cells_in_the_ending": 1, "outer_planes_before_relaxing": "CaO₂, Ca₂Ge₂O₄ at 1.7 Å (the cut goes through a plane of Ca₂O₄, and leaves it partly filled, with CaO₂)", "on_the_relaxed_bare_face": "each element's outermost atom lies at a depth of 0.0 Å for O, 0.0 Å for Ca and 1.4 Å for Ge", "note": "The lattice lengths are the unstrained crystal's, and the bare levels the strained film's.", "hse06_gap_eV": 5.45, "r2scan_rvv10_gap_without_spin_orbit_coupling_eV": 4.23, "spin_orbit_coupling_included": true, "bare_ionisation_energy_eV": 6.65, "bare_electron_affinity_eV": 1.19}, "fit": "1 cell of Ca₂GeO₄(010) on 3 of ZrS₃(001), with [001] along [100], in 56.1 Å² and 156 atoms; the film is strained by −1.8% and −3.9% in the plane and +2.7% along its normal", "values": {"valence_offset_eV": -0.01, "conduction_offset_eV": 3.48, "work_of_separation_J_per_m2": 0.35, "shortest_distance_across_A": 2.95, "interface_dipole_eV": 0.04, "alignment": "between types I and II, as the two valence edges are nearly level"}, "standard_errors": {}, "definitions": {"valence_offset_eV": "The film's valence edge less the substrate's.", "conduction_offset_eV": "The film's conduction edge less the substrate's.", "work_of_separation_J_per_m2": "The energy to part the interface into two relaxed slabs, with the film still strained.", "shortest_distance_across_A": "The shortest distance between an atom of the substrate and one of the film.", "interface_dipole_eV": "How far joining raises the film's levels against the substrate's, from where a common vacuum level puts them."}, "search": ["the learned potential PET-MAD, with D3's dispersion, relaxed 32 placings, and has a work of separation of 0.45 J/m² for this one", "ZrS₃ ends, before relaxing and in one cell of its face, in S₂, Zr at 1.6 Å, S at 2.5 Å", "Ca₂GeO₄ ends, before relaxing and in one cell of its face, in CaO₂, Ca₂Ge₂O₄ at 1.7 Å (the cut goes through a plane of Ca₂O₄, and leaves it partly filled, with CaO₂)"], "other_endings": [], "bonding": "shortest distance across 2.95 Å (Ca–S, the film's atom first); contacts within 1.17 times their covalent radii and 0.7 Å of both atoms' shortest: Ca–S 3.6 per nm² at 2.95–2.97 Å", "structure": {"cell_A": [[0.0, 5.143, 0.0], [-10.91, 0.0, 0.0], [0.0, 0.0, 60.48]], "symbols": "S S Zr S S Zr S S S S Zr S S Zr S S S S Zr S S Zr S S S S Zr S S Zr S S S S Zr S S Zr S S S S Zr S S Zr S S S S Zr S S Zr S S S S Zr S S Zr S S S S Zr S S Zr S S Ca O O Ca Ca Ge Ge O O O O O O Ca Ca O O Ca Ca Ge Ge O O O O O O Ca Ca O O Ca Ca Ge Ge O O O O O O Ca Ca O O Ca Ca Ge Ge O O O O O O Ca Ca O O Ca Ca Ge Ge O O O O O O Ca Ca O O Ca Ca Ge Ge O O O O O O Ca", "substrate_atoms": 72, "positions_from_the_learned_potential_A": [[-6.36, 5.06, 7.0], [-6.37, 1.98, 7.01], [-4.55, 0.95, 8.58], [-4.55, 3.52, 9.49], [-6.37, 0.94, 10.44], [-6.36, 3.52, 11.35], [-4.55, 2.47, 12.91], [-4.55, 4.54, 12.93], [-6.36, 1.09, 15.95], [-6.36, 3.15, 15.97], [-4.55, 2.11, 17.53], [-4.55, 4.68, 18.43], [-6.36, 2.11, 19.4], [-6.36, 4.68, 20.3], [-4.55, 3.64, 21.86], [-4.55, 0.56, 21.88], [-6.36, 2.25, 24.9], [-6.36, 4.31, 24.92], [-4.55, 3.27, 26.48], [-4.53, 0.69, 27.39], [-6.35, 3.28, 28.35], [-6.31, 0.72, 29.24], [-4.55, 4.88, 30.93], [-4.52, 1.79, 30.76], [-2.73, 5.06, 7.0], [-2.73, 1.98, 7.01], [-0.91, 0.95, 8.58], [-0.91, 3.52, 9.49], [-2.73, 0.94, 10.44], [-2.73, 3.52, 11.35], [-0.91, 2.47, 12.91], [-0.91, 4.54, 12.93], [-2.73, 1.09, 15.95], [-2.73, 3.15, 15.97], [-0.91, 2.11, 17.53], [-0.91, 4.68, 18.43], [-2.73, 2.11, 19.4], [-2.73, 4.68, 20.3], [-0.91, 3.64, 21.86], [-0.91, 0.56, 21.88], [-2.73, 2.25, 24.9], [-2.73, 4.31, 24.92], [-0.91, 3.27, 26.48], [-0.93, 0.7, 27.38], [-2.72, 3.27, 28.35], [-2.72, 0.69, 29.28], [-0.89, 4.81, 30.84], [-0.91, 1.73, 30.83], [-10.0, 5.06, 7.0], [-10.01, 1.98, 7.01], [-8.18, 0.95, 8.58], [-8.18, 3.52, 9.49], [-10.0, 0.94, 10.44], [-10.0, 3.52, 11.35], [-8.18, 2.47, 12.91], [-8.18, 4.54, 12.93], [-10.0, 1.09, 15.95], [-10.0, 3.15, 15.97], [-8.18, 2.11, 17.53], [-8.18, 4.68, 18.43], [-10.0, 2.11, 19.4], [-10.0, 4.68, 20.3], [-8.18, 3.64, 21.86], [-8.18, 0.56, 21.88], [-10.0, 2.25, 24.9], [-10.0, 4.31, 24.92], [-8.18, 3.27, 26.48], [-8.17, 0.7, 27.4], [-10.01, 3.27, 28.34], [-10.05, 0.7, 29.22], [-8.18, 4.85, 30.81], [-8.21, 1.76, 30.74], [-1.75, 0.67, 53.45], [-10.41, 0.41, 53.04], [-3.81, 4.63, 53.48], [-10.64, 3.51, 51.65], [-5.36, 0.86, 52.08], [-8.94, 0.71, 52.06], [-3.35, 3.75, 52.04], [-1.74, 4.43, 51.76], [-7.36, 5.13, 52.31], [-8.75, 2.41, 51.92], [-3.19, 2.01, 52.16], [-4.27, 4.46, 50.7], [-9.4, 4.99, 50.53], [-7.53, 3.59, 50.5], [-2.42, 0.88, 50.22], [-0.51, 2.29, 49.93], [-5.79, 1.95, 50.01], [-4.69, 3.57, 48.52], [-10.06, 0.84, 48.58], [-6.64, 1.3, 48.6], [-1.22, 3.1, 48.54], [-2.83, 2.35, 48.53], [-8.21, 2.12, 48.64], [-6.73, 4.71, 48.57], [-1.31, 4.84, 48.57], [-5.89, 2.02, 47.16], [-0.44, 2.38, 47.15], [-2.27, 0.91, 46.84], [-7.73, 3.48, 46.84], [-9.57, 4.94, 46.51], [-4.1, 4.58, 46.52], [-10.8, 3.39, 45.1], [-5.34, 1.0, 45.1], [-8.81, 0.54, 45.1], [-3.35, 3.86, 45.1], [-1.75, 4.63, 45.1], [-7.21, 4.93, 45.1], [-8.69, 2.27, 45.1], [-3.27, 2.12, 45.1], [-4.11, 4.58, 43.68], [-9.57, 4.94, 43.69], [-7.72, 3.48, 43.36], [-2.27, 0.91, 43.36], [-0.44, 2.38, 43.04], [-5.88, 2.02, 43.04], [-4.66, 3.57, 41.62], [-10.12, 0.82, 41.63], [-6.64, 1.28, 41.62], [-1.19, 3.11, 41.62], [-2.79, 2.33, 41.62], [-8.24, 2.03, 41.63], [-6.76, 4.69, 41.62], [-1.28, 4.84, 41.62], [-5.89, 2.02, 40.21], [-0.44, 2.38, 40.2], [-2.27, 0.91, 39.88], [-7.73, 3.48, 39.89], [-9.57, 4.94, 39.56], [-4.1, 4.58, 39.57], [-10.85, 3.41, 38.12], [-5.3, 0.99, 38.2], [-8.78, 0.53, 38.17], [-3.35, 3.87, 38.12], [-1.79, 4.69, 38.09], [-7.17, 4.92, 38.21], [-8.68, 2.26, 38.17], [-3.26, 2.14, 38.17], [-4.2, 4.52, 36.72], [-9.49, 4.86, 36.79], [-7.58, 3.45, 36.51], [-2.48, 1.02, 36.21], [-0.61, 2.39, 36.2], [-5.73, 1.9, 36.08], [-4.64, 3.42, 34.6], [-10.26, 0.92, 35.03], [-6.62, 1.17, 34.73], [-1.05, 3.27, 34.67], [-2.63, 2.54, 34.39], [-8.24, 1.84, 34.99], [-6.77, 4.57, 34.62], [-1.26, 4.97, 34.82], [-6.1, 2.05, 33.33], [-10.48, 2.98, 33.73], [-8.23, 3.23, 33.26]], "relaxed_positions_A": [[-6.36, 5.06, 7.0], [-6.37, 1.98, 7.01], [-4.55, 0.95, 8.58], [-4.55, 3.52, 9.49], [-6.37, 0.94, 10.44], [-6.36, 3.52, 11.35], [-4.55, 2.47, 12.91], [-4.55, 4.54, 12.93], [-6.36, 1.09, 15.95], [-6.36, 3.15, 15.97], [-4.55, 2.11, 17.53], [-4.55, 4.68, 18.43], [-6.36, 2.11, 19.4], [-6.36, 4.68, 20.3], [-4.55, 3.64, 21.86], [-4.55, 0.56, 21.88], [-6.36, 2.25, 24.9], [-6.36, 4.31, 24.92], [-4.55, 3.27, 26.48], [-4.53, 0.7, 27.37], [-6.36, 3.29, 28.35], [-6.32, 0.72, 29.23], [-4.57, 4.89, 30.92], [-4.54, 1.81, 30.75], [-2.73, 5.06, 7.0], [-2.73, 1.98, 7.01], [-0.91, 0.95, 8.58], [-0.91, 3.52, 9.49], [-2.73, 0.94, 10.44], [-2.73, 3.52, 11.35], [-0.91, 2.47, 12.91], [-0.91, 4.54, 12.93], [-2.73, 1.09, 15.95], [-2.73, 3.15, 15.97], [-0.91, 2.11, 17.53], [-0.91, 4.68, 18.43], [-2.73, 2.11, 19.4], [-2.73, 4.68, 20.3], [-0.91, 3.64, 21.86], [-0.91, 0.56, 21.88], [-2.73, 2.25, 24.9], [-2.73, 4.31, 24.92], [-0.91, 3.27, 26.48], [-0.93, 0.7, 27.37], [-2.73, 3.27, 28.36], [-2.73, 0.7, 29.28], [-0.9, 4.82, 30.86], [-0.91, 1.75, 30.82], [-10.0, 5.06, 7.0], [-10.01, 1.98, 7.01], [-8.18, 0.95, 8.58], [-8.18, 3.52, 9.49], [-10.0, 0.94, 10.44], [-10.0, 3.52, 11.35], [-8.18, 2.47, 12.91], [-8.18, 4.54, 12.93], [-10.0, 1.09, 15.95], [-10.0, 3.15, 15.97], [-8.18, 2.11, 17.53], [-8.18, 4.68, 18.43], [-10.0, 2.11, 19.4], [-10.0, 4.68, 20.3], [-8.18, 3.64, 21.86], [-8.18, 0.56, 21.88], [-10.0, 2.25, 24.9], [-10.0, 4.31, 24.92], [-8.18, 3.27, 26.48], [-8.18, 0.7, 27.39], [-10.01, 3.28, 28.35], [-10.06, 0.7, 29.22], [-8.18, 4.86, 30.82], [-8.21, 1.78, 30.72], [-1.74, 0.65, 53.44], [-10.4, 0.4, 53.04], [-3.79, 4.62, 53.47], [-10.63, 3.49, 51.65], [-5.34, 0.84, 52.07], [-8.93, 0.69, 52.06], [-3.34, 3.74, 52.04], [-1.73, 4.42, 51.75], [-7.34, 5.12, 52.3], [-8.73, 2.39, 51.92], [-3.18, 2.0, 52.15], [-4.25, 4.44, 50.7], [-9.38, 4.98, 50.53], [-7.51, 3.58, 50.5], [-2.4, 0.87, 50.21], [-0.49, 2.27, 49.92], [-5.77, 1.94, 50.0], [-4.68, 3.55, 48.52], [-10.05, 0.82, 48.58], [-6.63, 1.29, 48.6], [-1.21, 3.09, 48.54], [-2.82, 2.34, 48.52], [-8.19, 2.11, 48.64], [-6.71, 4.7, 48.56], [-1.3, 4.82, 48.57], [-5.87, 2.0, 47.15], [-0.42, 2.37, 47.15], [-2.25, 0.89, 46.83], [-7.71, 3.46, 46.83], [-9.55, 4.93, 46.51], [-4.09, 4.57, 46.52], [-10.78, 3.38, 45.09], [-5.32, 0.99, 45.09], [-8.8, 0.53, 45.1], [-3.34, 3.84, 45.09], [-1.74, 4.61, 45.09], [-7.19, 4.91, 45.1], [-8.67, 2.26, 45.09], [-3.25, 2.11, 45.09], [-4.09, 4.57, 43.67], [-9.55, 4.93, 43.68], [-7.71, 3.46, 43.36], [-2.26, 0.89, 43.35], [-0.43, 2.37, 43.04], [-5.87, 2.0, 43.03], [-4.64, 3.55, 41.62], [-10.1, 0.8, 41.62], [-6.63, 1.26, 41.62], [-1.18, 3.09, 41.62], [-2.78, 2.32, 41.62], [-8.23, 2.02, 41.62], [-6.75, 4.67, 41.62], [-1.26, 4.83, 41.62], [-5.87, 2.0, 40.2], [-0.42, 2.37, 40.2], [-2.25, 0.89, 39.88], [-7.71, 3.46, 39.88], [-9.55, 4.93, 39.56], [-4.09, 4.57, 39.57], [-10.83, 3.39, 38.14], [-5.28, 0.97, 38.21], [-8.76, 0.51, 38.17], [-3.33, 3.85, 38.12], [-1.77, 4.68, 38.07], [-7.15, 4.91, 38.2], [-8.67, 2.24, 38.15], [-3.24, 2.12, 38.15], [-4.19, 4.5, 36.71], [-9.48, 4.84, 36.79], [-7.56, 3.43, 36.52], [-2.47, 1.0, 36.2], [-0.6, 2.4, 36.18], [-5.7, 1.88, 36.06], [-4.63, 3.41, 34.64], [-10.25, 0.92, 35.06], [-6.61, 1.15, 34.72], [-1.05, 3.25, 34.64], [-2.62, 2.53, 34.36], [-8.22, 1.83, 34.99], [-6.76, 4.56, 34.6], [-1.25, 4.96, 34.78], [-6.11, 2.03, 33.3], [-10.49, 2.95, 33.68], [-8.22, 3.23, 33.3]], "largest_force_eV_per_A": 0.067}, "notes_on_the_results": {"warnings": ["Ca₂GeO₄'s bare levels, and so the dipole, are those of its partly filled plane, and may be far from a real surface's. So may the line-up, where the crystals hardly bond."]}, "run_times": ["structure search with the learned potential PET-MAD and D3 (156 atoms): 465 s on 16 vCPUs (AMD EPYC).", "r²SCAN+rVV10 potentials and edges of a bulk crystal in our DFT code, 2 runs (8 to 28 atoms): 8 s each on 16 vCPUs (AMD EPYC).", "HSE06 band edges of a bulk crystal in our DFT code (8 atoms): 9 s on 16 vCPUs (AMD EPYC).", "HSE06 band edges of a bulk crystal in our DFT code (28 atoms): 22 s on 60 vCPUs (AMD EPYC).", "r²SCAN+rVV10 relaxation of a slab in our DFT code, 3 runs (72 to 156 atoms): 36 to 506 s each on 16 vCPUs (AMD EPYC).", "r²SCAN+rVV10 single point of a slab in our DFT code, 3 runs (72 to 156 atoms): 28 to 146 s each on 16 vCPUs (AMD EPYC, Intel Xeon)."]}